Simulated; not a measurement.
{"series": "The slip by 1/2[1 -1 0] on (1 1 1), in the shuffle set in zinc-blende AlSb, by normal strain", "what_changes": "the normal strain", "about": "These values are gathered from the members' own records, and the series may have further members that aren't given here. A pair of members is compared in the methods that have both. The methods disagree on it if two put it in opposite orders, each by more than any stated margin, and it's otherwise too close to tell if one is within that margin. Signs are counted likewise. A percentage is null where the mean size is within the margin. Agreement between methods doesn't show that they're right.", "quantities": [{"quantity": "the highest energy on the straight path, in mJ/m²", "methods_and_checks": [{"for": ["−3% of normal strain", "+3% of normal strain"], "about": "r²SCAN relaxed a member in the DFT code, with plane waves and PAW, and any other functional is a single point on that structure, scaled to its own volume but for HSE06 and TASK. The strain lies along the normal, with the plane's lattice held. Every functional's energy is at r²SCAN's constant normal stress, and counts the work done against that, which is most of the strain's effect, so their agreement on it says little. The energy of slip hasn't been checked against measurements. The effect of strain or of carriers hasn't been checked against measurements."}, {"for": ["none"], "about": "r²SCAN relaxed a member in the DFT code, with plane waves and PAW, and any other functional is a single point on that structure, scaled to its own volume but for HSE06 and TASK. The energy of slip hasn't been checked against measurements."}], "members": [{"member": "−3% of normal strain", "r2SCAN": 999.0, "HSE06": 1002.0, "PBEsol": 789.0, "LDA": 822.0}, {"member": "none", "r2SCAN": 1011.0, "HSE06": 1021.0, "PBEsol": 817.0, "LDA": 847.0}, {"member": "+3% of normal strain", "r2SCAN": 1011.0, "HSE06": 1028.0, "PBEsol": 837.0, "LDA": 866.0}], "agreement": {"margin": 5.0, "all methods": {"on_each_member's_sign": {"agree": 3, "disagree": 0}, "on_each_pair's_order": {"agree": 2, "disagree": 0, "too_close_to_tell": 1}}, "HSE06 against r2SCAN": {"on_each_member's_sign": {"agree": 3, "disagree": 0}, "on_each_pair's_order": {"agree": 2, "disagree": 0, "too_close_to_tell": 1}, "mean_difference": 10.0, "mean_absolute_difference_as_percent_of_the_mean_size": 1.0, "mean_absolute_difference_in_changes_between_members_as_percent_of_their_mean_size": 116.7}, "PBEsol against r2SCAN": {"on_each_member's_sign": {"agree": 3, "disagree": 0}, "on_each_pair's_order": {"agree": 2, "disagree": 0, "too_close_to_tell": 1}, "mean_difference": -193.0, "mean_absolute_difference_as_percent_of_the_mean_size": 19.1, "mean_absolute_difference_in_changes_between_members_as_percent_of_their_mean_size": 300.0}, "LDA against r2SCAN": {"on_each_member's_sign": {"agree": 3, "disagree": 0}, "on_each_pair's_order": {"agree": 2, "disagree": 0, "too_close_to_tell": 1}, "mean_difference": -162.0, "mean_absolute_difference_as_percent_of_the_mean_size": 16.1, "mean_absolute_difference_in_changes_between_members_as_percent_of_their_mean_size": 266.7}}}, {"quantity": "the highest energy on the path that relaxes sideways, in mJ/m²", "methods_and_checks": [{"for": ["−3% of normal strain", "+3% of normal strain"], "about": "r²SCAN relaxed a member in the DFT code, with plane waves and PAW, and any other functional is a single point on that structure, scaled to its own volume but for HSE06 and TASK. The strain lies along the normal, with the plane's lattice held. Every functional's energy is at r²SCAN's constant normal stress, and counts the work done against that, which is most of the strain's effect, so their agreement on it says little. The energy of slip hasn't been checked against measurements. The effect of strain or of carriers hasn't been checked against measurements."}, {"for": ["none"], "about": "r²SCAN relaxed a member in the DFT code, with plane waves and PAW, and any other functional is a single point on that structure, scaled to its own volume but for HSE06 and TASK. The energy of slip hasn't been checked against measurements."}], "members": [{"member": "−3% of normal strain", "r2SCAN": 888.0, "HSE06": 889.0, "PBEsol": 672.0, "LDA": 700.0}, {"member": "none", "r2SCAN": 931.0, "HSE06": 941.0, "PBEsol": 733.0, "LDA": 760.0}, {"member": "+3% of normal strain", "r2SCAN": 956.0, "HSE06": 974.0, "PBEsol": 781.0, "LDA": 806.0}], "agreement": {"margin": 5.0, "all methods": {"on_each_member's_sign": {"agree": 3, "disagree": 0}, "on_each_pair's_order": {"agree": 3, "disagree": 0}}, "HSE06 against r2SCAN": {"on_each_member's_sign": {"agree": 3, "disagree": 0}, "on_each_pair's_order": {"agree": 3, "disagree": 0}, "mean_difference": 9.67, "mean_absolute_difference_as_percent_of_the_mean_size": 1.0, "mean_absolute_difference_in_changes_between_members_as_percent_of_their_mean_size": 25.0}, "PBEsol against r2SCAN": {"on_each_member's_sign": {"agree": 3, "disagree": 0}, "on_each_pair's_order": {"agree": 3, "disagree": 0}, "mean_difference": -196.0, "mean_absolute_difference_as_percent_of_the_mean_size": 21.2, "mean_absolute_difference_in_changes_between_members_as_percent_of_their_mean_size": 60.3}, "LDA against r2SCAN": {"on_each_member's_sign": {"agree": 3, "disagree": 0}, "on_each_pair's_order": {"agree": 3, "disagree": 0}, "mean_difference": -170.0, "mean_absolute_difference_as_percent_of_the_mean_size": 18.3, "mean_absolute_difference_in_changes_between_members_as_percent_of_their_mean_size": 55.9}}}]}